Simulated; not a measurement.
{"property": "migration barrier, by several methods", "host": "SrTiO3", "host_structure": "tetragonal", "defect": "vacancy of Ti", "charge": -4, "unpaired_electrons": 0, "definition": "One hop of an atom of Ti into the fully charged vacancy, over the shortest distance between two sites of that element (in r²SCAN's perfect crystal, 3.90 Å), counted from the lower of its two ends. It had one elastic band, and no other path or form was sought, so it needn't be the barrier to long-range diffusion. That charge needn't be the stable one. This hop runs at 90° to the c axis, which lies along z.", "in_every_method": "The structures are r²SCAN's, in fixed supercells on the host's r²SCAN lattice, and the other methods' values are at those. A method shares the doubts of those that it builds on. There is no zero-point, thermal or spin–orbit term, and the two functionals have no added dispersion term. The supercells have no spin polarisation. A charged cell has a uniform background, and no correction, which would nearly cancel in a barrier.", "check_against_measurements": "The measured barriers were in cubic halides, LiH, MgO and SrTiO₃, and all but one were under 1 eV, so they say little of other oxides, nitrides or higher charges, whose errors may be several times as large.", "methods": [{"method": "r²SCAN", "program": "dft", "how": "Plane-wave PAW DFT at 520 eV, in 270 sites. The structures were relaxed with one mean-value k-point, and the value is from single points with 2×2×2 k-points.", "known_error": "It missed 18 measured barriers of vacancies in simple salts and oxides by 0.10 eV on average (at worst 0.34 too low).", "doubts": ["Some of these results are doubtful; see the notes after them."], "barrier_eV": 5.09, "notes_on_the_results": {"doubts": ["The elastic band doubled back on itself, so its highest point may not be the hop's lowest saddle.", "r²SCAN's structures in the smaller cell weren't those of the larger."]}}, {"method": "HSE06", "program": "dft", "how": "r²SCAN's value, plus the change from r²SCAN to HSE06 in self-consistent single points, in 80 sites at 520 eV with 2×2×2 k-points.", "known_error": "It missed 18 measured barriers of vacancies in simple salts and oxides by 0.12 eV on average (at worst 0.38 too low).", "why_null": "It isn't given. r²SCAN's structures in the smaller cell weren't those of the larger.", "barrier_eV": null}, {"method": "RPA+ on r²SCAN's orbitals", "program": "dft", "how": "r²SCAN's value, plus the change from r²SCAN to exact exchange with random-phase correlation and a local short-range correction, evaluated once on r²SCAN's orbitals. That is for the whole cell of 80 sites at 500 eV, without the cores' correlation, at one k-point.", "known_error": "It missed 18 measured barriers of vacancies in simple salts and oxides by 0.09 eV on average (at worst 0.33 too low). Another k-point moved its change by up to 0.24 eV in a test with a small gap, and by 0.03 or less in four others.", "why_null": "It isn't given. r²SCAN's structures in the smaller cell weren't those of the larger.", "barrier_eV": null}, {"method": "RPA+ on HSE06's orbitals", "program": "dft", "how": "HSE06's value, plus the change from HSE06 to exact exchange with random-phase correlation and a local short-range correction, evaluated once on HSE06's orbitals. That is for the whole cell of 80 sites at 500 eV, without the cores' correlation, at one k-point.", "known_error": "It missed 18 measured barriers of vacancies in simple salts and oxides by 0.09 eV on average (at worst 0.34 too low). Other k-points moved its change by up to 0.05 eV in five hops in Si and Ge.", "why_null": "It isn't given. r²SCAN's structures in the smaller cell weren't those of the larger.", "barrier_eV": null}, {"method": "CCSD(T) embedded in RPA+", "program": "dft", "how": "The value in RPA+ on HSE06's orbitals, plus the change when coupled cluster with singles, doubles and perturbative triples replaces it for a region around the defect, in the same cell and at the same k-point. It keeps about 8 to 11 virtual natural orbitals for each occupied one, with an MP2 correction for more. The rest of the crystal stays in RPA+.", "known_error": "It missed 18 measured barriers of vacancies in simple salts and oxides by 0.09 eV on average (at worst 0.34 too low). A larger region or more virtual orbitals moved it by up to 0.03 eV in five simple closed-shell hops.", "why_null": "It isn't given. r²SCAN's structures in the smaller cell weren't those of the larger.", "barrier_eV": null}], "structures": {"about": "r²SCAN's places in the smaller cell, in Å, of the atoms near the change, at the minimum and then at the saddle, where like atoms are paired by nearness.", "unit_cell_ang": [[-5.518, 0.0, 0.0], [0.0, 5.518, 0.0], [2.759, -2.759, -3.914]], "supercell_ang": [[-11.036, 0.0, 0.0], [0.0, 11.036, 0.0], [5.518, -5.518, -7.827]], "atoms": ["Ti 0.00 0.00 0.00 → 1.71 -0.58 0.53", "O 4.15 -1.18 -0.10 → 3.63 -0.75 0.17", "Sr 2.72 -0.11 1.86 → 3.05 0.14 2.58", "O -0.15 -0.09 1.93 → 0.59 -0.16 1.97", "O 1.18 -1.34 -0.04 → 0.95 -1.75 -0.38", "Ti 5.46 0.02 0.00 → 5.42 0.02 0.02", "O 1.47 1.32 0.12 → 1.69 1.11 -0.28", "O -1.52 -1.26 -0.21 → -1.77 -1.32 0.14", "Ti -0.01 0.07 3.91 → 0.02 -0.06 3.93", "O -1.29 1.53 -0.03 → -1.37 1.55 0.14", "O 0.09 0.16 -2.01 → -0.28 0.01 -2.20", "O 3.99 1.24 3.97 → 4.13 1.37 4.16", "O 2.79 -2.69 2.08 → 2.44 -2.28 2.08", "O 4.27 -1.50 4.00 → 4.30 -1.46 3.93", "Sr 2.72 -0.10 -1.84 → 2.82 -0.09 -2.20", "O 5.38 0.03 1.95 → 5.49 0.13 1.98", "O 2.94 2.81 1.91 → 2.73 2.55 1.92", "O 4.25 1.52 -0.14 → 4.38 1.70 -0.11", "Sr 5.33 -2.71 -1.82 → 5.46 -2.81 -1.89", "O 1.24 1.50 3.70 → 1.32 1.50 4.02", "Sr -2.78 0.04 1.93 → -2.75 0.05 1.85", "O 1.49 -1.22 3.91 → 1.50 -1.23 4.28", "Sr 0.14 -2.73 1.82 → -0.04 -2.82 1.77", "O 6.81 -1.47 0.10 → 6.51 -1.57 0.04", "O 5.68 0.00 -2.00 → 5.40 -0.13 -2.01", "O -1.52 1.24 3.87 → -1.39 1.26 3.57", "Sr 5.33 -2.70 1.85 → 5.41 -2.77 1.94", "O -1.27 -1.52 4.02 → -1.22 -1.51 3.62", "Sr -0.05 2.80 1.93 → 0.05 2.57 1.90", "O 2.70 -2.79 -2.12 → 3.00 -2.77 -2.19", "O 4.30 -4.14 -0.01 → 4.33 -4.07 0.09", "Ti 5.46 0.06 3.91 → 5.67 -0.05 3.99", "Ti 2.73 2.85 3.94 → 2.72 2.85 3.96", "Ti 2.73 -2.71 3.87 → 2.72 -2.74 3.85"]}, "run_times": ["r²SCAN relaxation of the crystal, in the DFT code (10 atoms): 13 s on 16 vCPUs (AMD EPYC).", "r²SCAN relaxation, in the DFT code, 4 runs (79 to 269 atoms): 23 to 353 s each on 16 vCPUs (AMD EPYC).", "r²SCAN elastic band, in the DFT code, 2 runs (79 to 269 atoms): 205 to 2,652 s each on 32 vCPUs (AMD EPYC).", "r²SCAN single point, in the DFT code, 2 runs (269 atoms): 284 to 304 s each on 16 vCPUs (AMD EPYC)."]}